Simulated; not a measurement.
{"series": "The 180° wall on (010), with the tetragonal pattern reversed and the polar layers in register, which is locally Pbca, moving so that the threefold oxygens pass through the cations' plane, into the next tetrahedron along c, with Ti in place of a cation, neutral, at (0, 0, 0) of the non-polar parent's cell, in a supercell of 168 sites", "what_changes": "the crystal", "about": "These values are gathered from the members' own records, and the series may have further members that aren't given here. A pair of members is compared in the methods that have both. The methods disagree on it if two put it in opposite orders, each by more than any stated margin, and it's otherwise too close to tell if one is within that margin. Signs are counted likewise. A percentage is null where the mean size is within the margin. Agreement between methods doesn't show that they're right.", "quantities": [{"quantity": "the defect's binding energy to the wall, in eV", "methods_and_checks": ["Plane-wave PAW DFT at 0 K in the DFT code. The structures are r²SCAN+rVV10's, and the other methods are single points on those, scaled to their own lattices. No measured binding energy was found. In cells of 1.5 to 2.25 times the area, those of 54 cases in wurtzites changed on average by 7% of their mean size (one more took another form), three in PbTiO₃ by 27% and nine in HfO₂ by 23%."], "members": [{"member": "HfO₂", "r²SCAN+rVV10": -0.002, "r²SCAN": -0.003, "PBEsol": -0.001, "LDA": 0.007, "HSE06": -0.003}, {"member": "Hf₀.₅Zr₀.₅O₂ (ordered, in planes that alternate along c)", "r²SCAN+rVV10": -0.004, "r²SCAN": -0.004, "PBEsol": -0.002, "LDA": 0.004, "HSE06": -0.003}, {"member": "ZrO₂", "r²SCAN+rVV10": -0.004, "r²SCAN": -0.005, "PBEsol": -0.002, "LDA": 0.006, "HSE06": -0.005}], "agreement": {"margin": 0.02, "all methods": {"on_each_member's_sign": {"agree": 0, "disagree": 0, "too_close_to_tell": 3}, "on_each_pair's_order": {"agree": 0, "disagree": 0, "too_close_to_tell": 3}}, "r²SCAN against r²SCAN+rVV10": {"on_each_member's_sign": {"agree": 0, "disagree": 0, "too_close_to_tell": 3}, "on_each_pair's_order": {"agree": 0, "disagree": 0, "too_close_to_tell": 3}, "mean_difference": -0.000667, "mean_absolute_difference_as_percent_of_the_mean_size": null, "mean_absolute_difference_in_changes_between_members_as_percent_of_their_mean_size": null}, "PBEsol against r²SCAN+rVV10": {"on_each_member's_sign": {"agree": 0, "disagree": 0, "too_close_to_tell": 3}, "on_each_pair's_order": {"agree": 0, "disagree": 0, "too_close_to_tell": 3}, "mean_difference": 0.00167, "mean_absolute_difference_as_percent_of_the_mean_size": null, "mean_absolute_difference_in_changes_between_members_as_percent_of_their_mean_size": null}, "LDA against r²SCAN+rVV10": {"on_each_member's_sign": {"agree": 0, "disagree": 0, "too_close_to_tell": 3}, "on_each_pair's_order": {"agree": 0, "disagree": 0, "too_close_to_tell": 3}, "mean_difference": 0.009, "mean_absolute_difference_as_percent_of_the_mean_size": null, "mean_absolute_difference_in_changes_between_members_as_percent_of_their_mean_size": null}, "HSE06 against r²SCAN+rVV10": {"on_each_member's_sign": {"agree": 0, "disagree": 0, "too_close_to_tell": 3}, "on_each_pair's_order": {"agree": 0, "disagree": 0, "too_close_to_tell": 3}, "mean_difference": -0.000333, "mean_absolute_difference_as_percent_of_the_mean_size": null, "mean_absolute_difference_in_changes_between_members_as_percent_of_their_mean_size": null}}}, {"quantity": "the barrier of the step through the defect, as the mean of its two directions, less the clean wall's, in eV", "methods_and_checks": ["Plane-wave PAW DFT at 0 K in the DFT code. The structures are r²SCAN+rVV10's, and the other methods are single points on those, scaled to their own lattices. These barriers are for a periodic cell, and none has been checked against a measurement. In AlN eight defects' effects on one changed by 100% of their mean size, on average, in a cell of twice the area."], "members": [{"member": "HfO₂", "r²SCAN+rVV10": -0.098, "r²SCAN": -0.102, "PBEsol": -0.103, "LDA": -0.107, "HSE06": -0.113}, {"member": "Hf₀.₅Zr₀.₅O₂ (ordered, in planes that alternate along c)", "r²SCAN+rVV10": -0.086, "r²SCAN": -0.088, "PBEsol": -0.093, "LDA": -0.097, "HSE06": -0.1}, {"member": "ZrO₂", "r²SCAN+rVV10": -0.078, "r²SCAN": -0.079, "PBEsol": -0.085, "LDA": -0.095, "HSE06": -0.085}], "agreement": {"margin": 0.02, "all methods": {"on_each_member's_sign": {"agree": 3, "disagree": 0}, "on_each_pair's_order": {"agree": 0, "disagree": 0, "too_close_to_tell": 3}}, "r²SCAN against r²SCAN+rVV10": {"on_each_member's_sign": {"agree": 3, "disagree": 0}, "on_each_pair's_order": {"agree": 0, "disagree": 0, "too_close_to_tell": 3}, "mean_difference": -0.00233, "mean_absolute_difference_as_percent_of_the_mean_size": 2.7, "mean_absolute_difference_in_changes_between_members_as_percent_of_their_mean_size": null}, "PBEsol against r²SCAN+rVV10": {"on_each_member's_sign": {"agree": 3, "disagree": 0}, "on_each_pair's_order": {"agree": 0, "disagree": 0, "too_close_to_tell": 3}, "mean_difference": -0.00633, "mean_absolute_difference_as_percent_of_the_mean_size": 7.3, "mean_absolute_difference_in_changes_between_members_as_percent_of_their_mean_size": null}, "LDA against r²SCAN+rVV10": {"on_each_member's_sign": {"agree": 3, "disagree": 0}, "on_each_pair's_order": {"agree": 0, "disagree": 0, "too_close_to_tell": 3}, "mean_difference": -0.0123, "mean_absolute_difference_as_percent_of_the_mean_size": 14.1, "mean_absolute_difference_in_changes_between_members_as_percent_of_their_mean_size": null}, "HSE06 against r²SCAN+rVV10": {"on_each_member's_sign": {"agree": 3, "disagree": 0}, "on_each_pair's_order": {"agree": 0, "disagree": 0, "too_close_to_tell": 3}, "mean_difference": -0.012, "mean_absolute_difference_as_percent_of_the_mean_size": 13.7, "mean_absolute_difference_in_changes_between_members_as_percent_of_their_mean_size": null}}}, {"quantity": "the highest climb to pass the defect, in the harder direction, less the clean wall's barrier, in eV", "methods_and_checks": ["Plane-wave PAW DFT at 0 K in the DFT code. The structures are r²SCAN+rVV10's, and the other methods are single points on those, scaled to their own lattices. These barriers are for a periodic cell, and none has been checked against a measurement. In AlN eight defects' effects on one changed by 100% of their mean size, on average, in a cell of twice the area."], "members": [{"member": "HfO₂", "r²SCAN+rVV10": 0.048, "r²SCAN": 0.051, "PBEsol": 0.044, "LDA": 0.049, "HSE06": 0.055}, {"member": "Hf₀.₅Zr₀.₅O₂ (ordered, in planes that alternate along c)", "r²SCAN+rVV10": 0.047, "r²SCAN": 0.05, "PBEsol": 0.043, "LDA": 0.044, "HSE06": 0.056}, {"member": "ZrO₂", "r²SCAN+rVV10": 0.059, "r²SCAN": 0.063, "PBEsol": 0.052, "LDA": 0.055, "HSE06": 0.067}], "agreement": {"margin": 0.02, "all methods": {"on_each_member's_sign": {"agree": 3, "disagree": 0}, "on_each_pair's_order": {"agree": 0, "disagree": 0, "too_close_to_tell": 3}}, "r²SCAN against r²SCAN+rVV10": {"on_each_member's_sign": {"agree": 3, "disagree": 0}, "on_each_pair's_order": {"agree": 0, "disagree": 0, "too_close_to_tell": 3}, "mean_difference": 0.00333, "mean_absolute_difference_as_percent_of_the_mean_size": 6.5, "mean_absolute_difference_in_changes_between_members_as_percent_of_their_mean_size": null}, "PBEsol against r²SCAN+rVV10": {"on_each_member's_sign": {"agree": 3, "disagree": 0}, "on_each_pair's_order": {"agree": 0, "disagree": 0, "too_close_to_tell": 3}, "mean_difference": -0.005, "mean_absolute_difference_as_percent_of_the_mean_size": 9.7, "mean_absolute_difference_in_changes_between_members_as_percent_of_their_mean_size": null}, "LDA against r²SCAN+rVV10": {"on_each_member's_sign": {"agree": 3, "disagree": 0}, "on_each_pair's_order": {"agree": 0, "disagree": 0, "too_close_to_tell": 3}, "mean_difference": -0.002, "mean_absolute_difference_as_percent_of_the_mean_size": 5.2, "mean_absolute_difference_in_changes_between_members_as_percent_of_their_mean_size": null}, "HSE06 against r²SCAN+rVV10": {"on_each_member's_sign": {"agree": 3, "disagree": 0}, "on_each_pair's_order": {"agree": 0, "disagree": 0, "too_close_to_tell": 3}, "mean_difference": 0.008, "mean_absolute_difference_as_percent_of_the_mean_size": 15.6, "mean_absolute_difference_in_changes_between_members_as_percent_of_their_mean_size": null}}}]}